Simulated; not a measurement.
{"material": "F-43m SiGe(110) on Pnma YScO₃(100)", "family": "junctions of semiconductors and insulators", "design": {"substrate": "YScO3", "film": "SiGe", "fit": 1}, "method": "One abrupt interface between two stoichiometric slabs in vacuum, at 0 K, with the film strained to the substrate. Indices are on the axes of each space group's standard setting. Each crystal was relaxed beforehand in r²SCAN+rVV10 in VASP. The learned potential PET-MAD ranked its faces and endings, and with D3 chose the arrangement, and but for magnetic metals and some other magnets set the film's thinning and inner displacements and each slab's far face, which DFT holds as they are. r²SCAN+rVV10 in our DFT code (PAW, 480 eV, dipole correction) relaxed up to 6 Å on each side of the interface, and the same atoms of each slab alone, for up to three pairs of endings. The values are those of the pair with the highest work of separation less the cost of its two cuts, which is the potential's less what the bare slabs gain in DFT. Band edges are those of the unstrained bulk crystals in HSE06, plus any spin–orbit shift from r²SCAN in VASP, lined up by the atoms' potentials in each slab's middle, and followed to the interface along any field there.", "check_against_measurements": {"summary": "The valence offsets were compared with published measurements on 103 pairs, whatever face was measured, and the conduction offsets on 40, many of them derived from measured gaps. They were 0.91 and 0.93 eV off (root mean square). Half of the valence offsets were within 0.38 eV, but 19 missed by over 1 eV, and the worst by 3.9 eV. Sorted afterwards, those with a face that is said to be made neutral by a partly filled plane, or with a warning of a field, did no better than predicting no change, and those with a gap of over 6 eV were about 1.2 eV off. The work and the dipole are unchecked. About a fifth of the library was added after this comparison: most of its magnets, ordered alloys and semimetals, every crystal of over 24 atoms, and those with Pr, Nd or a noble gas.", "properties": {"valence offset": {"bar": "missed, with a mean error in a change of 0.92 eV, against a bar of 0.35 and 1.76 for predicting no change", "least_change_taken_as_resolved": "0.95 eV"}, "conduction offset": {"bar": "missed, with a mean error in a change of 0.70 eV, against a bar of 0.35 and 1.42 for predicting no change", "least_change_taken_as_resolved": "0.95 eV"}}}, "known_limit": "Our DFT code often warns that a k-mesh, which is shifted off Γ, lacks the crystal's symmetry. For 107 bulk crystals with that warning, the HSE06 gaps were within 0.1 eV of VASP's. Its effect on the slabs is untested.", "warnings": ["Nothing tests how far the two crystals would react in time, or whether this interface could be grown. Other faces, endings or oxygen contents can give very different values."], "caution": "Some of these results are doubtful; see the notes after them.", "substrate": {"formula": "YScO3", "space_group": "Pnma", "lattice_lengths_A": [5.715, 7.888, 5.417], "face": "(100)", "cells_in_the_ending": 1, "outer_planes_before_relaxing": "O₂, YO at 0.8 Å, Sc₂ at 1.1 Å, YO at 1.4 Å", "on_the_relaxed_bare_face": "each element's outermost atom lies at a depth of 0.0 Å for O, 0.7 Å for Y and 0.9 Å for Sc", "hse06_gap_eV": 6.3, "r2scan_rvv10_gap_without_spin_orbit_coupling_eV": 5.03, "spin_orbit_coupling_included": true, "bare_ionisation_energy_eV": 7.09, "bare_electron_affinity_eV": 0.79}, "film": {"formula": "SiGe", "space_group": "F-43m", "lattice_lengths_A": [5.53, 5.53, 5.53], "face": "(110)", "cells_in_the_ending": 1, "outer_planes_before_relaxing": "SiGe, SiGe at 2.0 Å", "on_the_relaxed_bare_face": "each element's outermost atom lies at a depth of 0.0 Å for Ge and 0.8 Å for Si", "note": "The lattice lengths are the unstrained crystal's, and the bare levels the strained film's.", "hse06_gap_eV": 1.01, "r2scan_rvv10_gap_without_spin_orbit_coupling_eV": 0.72, "spin_orbit_coupling_included": true, "bare_ionisation_energy_eV": 5.15, "bare_electron_affinity_eV": 4.15}, "fit": "2 cells of SiGe(110) on 1 of YScO₃(100), with [001] along [001], in 42.7 Å² and 122 atoms; the film is strained by +0.9% and −2.1% in the plane and +0.7% along its normal", "values": {"valence_offset_eV": 3.84, "conduction_offset_eV": -1.45, "work_of_separation_J_per_m2": 1.86, "shortest_distance_across_A": 1.71, "interface_dipole_eV": 1.9, "alignment": "straddling (type I), with the lower conduction edge in SiGe and the higher valence edge in SiGe"}, "standard_errors": {}, "definitions": {"valence_offset_eV": "The film's valence edge less the substrate's.", "conduction_offset_eV": "The film's conduction edge less the substrate's.", "work_of_separation_J_per_m2": "The energy to part the interface into two relaxed slabs, with the film still strained.", "shortest_distance_across_A": "The shortest distance between an atom of the substrate and one of the film.", "interface_dipole_eV": "How far joining raises the film's levels against the substrate's, from where a common vacuum level puts them."}, "search": ["the learned potential PET-MAD, with D3's dispersion, relaxed 32 placings, and has a work of separation of 1.92 J/m² for this one", "YScO₃ ends, before relaxing and in one cell of its face, in O₂, YO at 0.8 Å, Sc₂ at 1.1 Å, YO at 1.4 Å", "SiGe ends, before relaxing and in one cell of its face, in SiGe, SiGe at 2.0 Å", "the far face of SiGe, away from the interface, is capped with hydrogen, which the count of atoms includes"], "other_endings": [], "bonding": "shortest distance across 1.71 Å (Si–O, the film's atom first); contacts within 1.17 times their covalent radii and 0.7 Å of both atoms' shortest: Si–O 4.7 per nm² at 1.71 Å, Ge–Y 4.7 per nm² at 2.81–3.28 Å, Ge–Sc 4.7 per nm² at 3.18–3.34 Å", "structure": {"cell_A": [[5.417, 0.0, 0.0], [0.0, 7.888, 0.0], [0.0, 0.0, 57.6]], "symbols": "O O Y O Sc Sc O Y O O O O Y O Sc Sc O Y O O O O Y O Sc Sc O Y O O O O Y O Sc Sc O Y O O O O Y O Sc Sc O Y O O O O Y O Sc Sc O Y O O O O Y O Sc Sc O Y O O Ge Si Ge Si Ge Si Ge Si Ge Si Ge Si Ge Si Ge Si Ge Si Ge Si Ge Si Ge Si H H Ge Si Ge Si Ge Si Ge Si Ge Si Ge Si Ge Si Ge Si Ge Si Ge Si Ge Si Ge Si H H", "substrate_atoms": 70, "positions_from_the_learned_potential_A": [[3.43, 3.81, 7.14], [3.43, 0.14, 7.14], [2.8, 5.92, 7.82], [0.57, 1.97, 7.59], [5.25, 0.12, 8.0], [5.25, 3.83, 8.0], [4.91, 5.92, 8.15], [2.65, 1.98, 8.16], [1.57, 4.49, 9.1], [1.57, 7.35, 9.1], [4.4, 3.44, 9.75], [4.4, 0.51, 9.75], [0.15, 5.92, 10.42], [1.99, 1.97, 10.42], [2.67, 0.02, 10.78], [2.67, 3.92, 10.79], [3.39, 5.92, 11.03], [5.3, 1.97, 11.18], [1.04, 4.48, 11.93], [1.05, 7.35, 11.93], [3.73, 3.41, 12.54], [3.73, 0.53, 12.54], [2.61, 5.92, 13.28], [0.7, 1.97, 13.32], [0.0, 0.0, 13.64], [0.0, 3.94, 13.64], [4.71, 5.92, 13.97], [2.81, 1.97, 14.01], [1.68, 4.48, 14.74], [1.68, 7.36, 14.74], [4.39, 3.41, 15.4], [4.39, 0.53, 15.4], [0.1, 5.92, 16.14], [2.01, 1.97, 16.17], [2.71, 0.0, 16.5], [2.71, 3.94, 16.5], [3.41, 5.92, 16.83], [5.31, 1.97, 16.86], [1.03, 4.48, 17.6], [1.03, 7.36, 17.6], [3.73, 3.41, 18.26], [3.73, 0.53, 18.26], [2.61, 5.92, 18.99], [0.7, 1.97, 19.03], [0.0, 0.0, 19.36], [0.0, 3.94, 19.36], [4.71, 5.92, 19.68], [2.81, 1.97, 19.72], [1.68, 4.48, 20.46], [1.68, 7.36, 20.46], [4.41, 3.43, 21.13], [4.4, 0.54, 21.11], [0.09, 5.91, 21.92], [2.05, 1.98, 21.95], [2.72, 7.87, 22.14], [2.72, 3.96, 22.14], [3.35, 5.91, 22.45], [5.31, 1.97, 22.55], [1.11, 4.43, 23.37], [1.12, 7.41, 23.35], [3.77, 3.48, 23.96], [3.8, 0.5, 23.91], [2.65, 5.87, 24.61], [0.56, 1.97, 24.69], [0.0, 7.82, 25.05], [5.41, 4.02, 25.09], [4.83, 5.93, 24.78], [2.64, 1.96, 25.07], [1.86, 4.09, 26.1], [1.86, 7.58, 26.06], [1.19, 3.76, 49.22], [5.27, 5.73, 49.24], [3.91, 1.78, 47.28], [2.56, 3.75, 47.28], [1.2, 3.75, 45.31], [5.27, 1.78, 45.31], [3.91, 1.77, 43.35], [2.56, 3.75, 43.34], [1.2, 3.75, 41.38], [5.27, 1.77, 41.38], [3.91, 1.77, 39.41], [2.56, 3.75, 39.41], [1.2, 3.75, 37.44], [5.27, 1.77, 37.44], [3.91, 1.77, 35.47], [2.56, 3.75, 35.47], [1.2, 3.75, 33.5], [5.27, 1.77, 33.5], [3.92, 1.77, 31.52], [2.55, 3.74, 31.51], [1.18, 3.76, 29.55], [5.26, 1.77, 29.52], [4.01, 1.79, 27.52], [2.62, 3.89, 27.61], [2.11, 3.76, 50.46], [4.37, 5.73, 50.42], [1.19, 7.7, 49.22], [5.27, 1.78, 49.24], [3.91, 5.72, 47.28], [2.56, 7.7, 47.28], [1.2, 7.69, 45.31], [5.27, 5.72, 45.31], [3.91, 5.72, 43.35], [2.56, 7.69, 43.34], [1.2, 7.69, 41.38], [5.27, 5.72, 41.38], [3.91, 5.72, 39.41], [2.56, 7.69, 39.41], [1.2, 7.69, 37.44], [5.27, 5.72, 37.44], [3.91, 5.72, 35.47], [2.56, 7.69, 35.47], [1.2, 7.69, 33.5], [5.27, 5.72, 33.5], [3.88, 5.72, 31.57], [2.54, 7.71, 31.51], [1.21, 7.68, 29.52], [5.26, 5.73, 29.64], [4.15, 5.7, 27.6], [2.66, 7.63, 27.57], [2.11, 7.7, 50.46], [4.37, 1.79, 50.42]], "relaxed_positions_A": [[3.43, 3.81, 7.14], [3.43, 0.14, 7.14], [2.8, 5.92, 7.82], [0.57, 1.97, 7.59], [5.25, 0.12, 8.0], [5.25, 3.83, 8.0], [4.91, 5.92, 8.15], [2.65, 1.98, 8.16], [1.57, 4.49, 9.1], [1.57, 7.35, 9.1], [4.4, 3.44, 9.75], [4.4, 0.51, 9.75], [0.15, 5.92, 10.42], [1.99, 1.97, 10.42], [2.67, 0.02, 10.78], [2.67, 3.92, 10.79], [3.39, 5.92, 11.03], [5.3, 1.97, 11.18], [1.04, 4.48, 11.93], [1.05, 7.35, 11.93], [3.73, 3.41, 12.54], [3.73, 0.53, 12.54], [2.61, 5.92, 13.28], [0.7, 1.97, 13.32], [0.0, 0.0, 13.64], [0.0, 3.94, 13.64], [4.71, 5.92, 13.97], [2.81, 1.97, 14.01], [1.68, 4.48, 14.74], [1.68, 7.36, 14.74], [4.39, 3.41, 15.4], [4.39, 0.53, 15.4], [0.1, 5.92, 16.14], [2.01, 1.97, 16.17], [2.71, 0.0, 16.5], [2.71, 3.94, 16.5], [3.41, 5.92, 16.83], [5.31, 1.97, 16.86], [1.03, 4.48, 17.6], [1.03, 7.36, 17.6], [3.73, 3.41, 18.26], [3.73, 0.53, 18.26], [2.61, 5.92, 18.99], [0.7, 1.97, 19.03], [0.0, 0.0, 19.36], [0.0, 3.94, 19.36], [4.71, 5.92, 19.68], [2.81, 1.97, 19.72], [1.68, 4.48, 20.46], [1.68, 7.36, 20.46], [4.4, 3.41, 21.1], [4.4, 0.54, 21.09], [0.07, 5.92, 22.01], [2.04, 1.97, 21.93], [2.72, 7.88, 22.14], [2.72, 3.95, 22.14], [3.31, 5.91, 22.42], [5.31, 1.97, 22.56], [1.13, 4.4, 23.37], [1.12, 7.44, 23.35], [3.78, 3.47, 23.94], [3.8, 0.5, 23.89], [2.66, 5.87, 24.6], [0.54, 1.97, 24.69], [-0.01, 7.82, 25.07], [5.39, 4.02, 25.11], [4.86, 5.93, 24.61], [2.62, 1.95, 25.06], [1.86, 4.07, 26.06], [1.87, 7.6, 26.03], [1.2, 3.78, 49.18], [5.28, 5.75, 49.19], [3.92, 1.8, 47.24], [2.57, 3.77, 47.24], [1.21, 3.77, 45.27], [5.28, 1.8, 45.27], [3.92, 1.79, 43.3], [2.57, 3.77, 43.3], [1.21, 3.77, 41.33], [5.28, 1.79, 41.33], [3.92, 1.79, 39.36], [2.57, 3.77, 39.36], [1.21, 3.77, 37.39], [5.28, 1.79, 37.39], [3.92, 1.79, 35.42], [2.57, 3.77, 35.42], [1.21, 3.77, 33.46], [5.28, 1.79, 33.46], [3.94, 1.8, 31.48], [2.57, 3.76, 31.48], [1.21, 3.78, 29.5], [5.29, 1.8, 29.5], [4.05, 1.81, 27.47], [2.64, 3.9, 27.58], [2.12, 3.78, 50.41], [4.38, 5.75, 50.38], [1.2, 7.72, 49.18], [5.28, 1.8, 49.19], [3.92, 5.74, 47.24], [2.57, 7.72, 47.24], [1.21, 7.71, 45.27], [5.28, 5.74, 45.27], [3.92, 5.74, 43.3], [2.57, 7.71, 43.3], [1.21, 7.71, 41.33], [5.28, 5.74, 41.33], [3.92, 5.74, 39.36], [2.57, 7.71, 39.36], [1.21, 7.71, 37.39], [5.28, 5.74, 37.39], [3.92, 5.74, 35.42], [2.57, 7.71, 35.42], [1.21, 7.71, 33.46], [5.28, 5.74, 33.46], [3.91, 5.75, 31.51], [2.57, 7.73, 31.48], [1.23, 7.71, 29.48], [5.29, 5.75, 29.58], [4.18, 5.72, 27.51], [2.67, 7.65, 27.55], [2.12, 7.72, 50.41], [4.38, 1.81, 50.38]], "largest_force_eV_per_A": 0.041}, "notes_on_the_results": {"warnings": ["Alone, the slab of SiGe has states deep in its gap, as a face that isn't fully reconstructed does. Its bare levels, the dipole and the work may therefore be far from a real surface's, and so may the line-up where the crystals hardly bond."]}, "run_times": ["structure search with the learned potential PET-MAD and D3 (122 atoms): 239 s on 16 vCPUs (AMD EPYC).", "r²SCAN+rVV10 potentials and edges of a bulk crystal in our DFT code, 2 runs (2 to 20 atoms): 3 to 13 s each on 16 vCPUs (AMD EPYC).", "HSE06 band edges of a bulk crystal in our DFT code (20 atoms): 14 s on 60 vCPUs (AMD EPYC).", "HSE06 band edges of a bulk crystal in our DFT code (2 atoms): 4 s on 16 vCPUs (AMD EPYC).", "r²SCAN+rVV10 relaxation of a slab in our DFT code, 3 runs (52 to 122 atoms): 34 to 365 s each on 16 vCPUs (AMD EPYC, Intel Xeon).", "r²SCAN+rVV10 single point of a slab in our DFT code, 3 runs (52 to 122 atoms): 33 to 128 s each on 16 vCPUs (AMD EPYC, Intel Xeon)."]}